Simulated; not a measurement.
{"film": "amorphous In–Ga oxide (In:Ga = 2:1)", "defect": "one Cl in place of an O", "series": "Cl atoms in place of O in amorphous In–Ga oxide (In:Ga = 2:1), from site to site", "method": "Plane-wave PAW DFT in our DFT code, at the one k-point (¼, ¼, ¼) and at the film's own fixed lattice. r²SCAN found the structures, with the middle of a smooth cutoff at 330 eV in the searches and then at 540 eV. HSE06, DD-PBE0 and HISS are single points at those structures, at 510 eV. DD-PBE0 has 1/ε∞ = 0.259 of exact exchange, by the film's calculated ε∞, and HISS is a double range-separated hybrid. An even number of electrons was relaxed without spin, and then tested for a lower magnetic state in r²SCAN, but not in the hybrids. \"HSE06, relaxed\" is no single point, but has each structure converged again in HSE06. At each charge DFT relaxed starting structures about the site. Where a first round of those gave a form of the wanted sort, with an even number of electrons, a learned potential proposed more. The lowest form of that sort was taken, which needn't be the lowest in the cell. Where hops were searched, it then settled, step by step, into any lower minimum that it reaches with its charge kept, either over less than 0.2 eV or, if that minimum is no hop away, by a way no higher than its lowest hop. The film wasn't annealed about it. At +1 it's the ion Cl⁻ at the chosen O's site, or within 2.5 Å of it. At −1, r²SCAN searched for a form that traps two further electrons on metals, of which one lies within 4.2 Å of that site or of the ion. Where there is none, or the level (+1/−1) lies over the conduction edge, it's a shallow donor as far as this search shows, and any such trap is at most metastable. Its starts had the ion at or beside its site, so that form and level are for an ion that has had no time to diffuse away. Parting into a neutral vacancy and a distant ion is often lower, and is estimated apart, where both were calculated. That adds the vacancy's formation energy to that of the added ion that is its cell's lowest in r²SCAN, with no interaction or barrier. Charge 0 wasn't searched, since all three traps of one electron that we tested gave it to the band in a larger cell. A hop moves the defect by over 1.5 Å, or changes which anions are bonded to each other. It keeps its charge all the way, and in r²SCAN has a barrier back of at least 0.15 eV. Ways on which the charge leaves for a band weren't aimed at, and don't count. A move of under 2.5 Å counts only if the ion both loses a metal and gains one. Changing places with an O was hardly searched. A hop may only cross the void that it's in, and leaving that can take several times as much, so the lowest doesn't show how mobile it is. Its hops were aimed at places between the film's atoms. Most leave its own site vacant, though an O may move in. Those by way of a second vacancy, which may be far lower, weren't searched. A hop's barrier is r²SCAN's highest saddle over the start, with no zero-point energy or correction for images. Where it has several, those within 0.1 eV of that one were tested too, and some lower ones, as where its prefactor is large. Its rate adds the waiting time over any of them that lengthens the wait by a quarter or more in some method. An untested one may still be the slowest. A rate is along that one way, and counts no time in any minimum but the start. A hop's end may fall further. A single hop may be undone, so these aren't the activation energies of diffusion. Climbing-image nudged elastic bands (NEBs) ran towards the likeliest neighbouring minima. A saddle was sought at each hump, and any that converged was relaxed down both sides, until saddles, or NEBs with no hump, joined the two ends, or a few rounds had run. The lowest hops found are given, with each sort of end in turn. Rates are from harmonic transition-state theory with quantum modes and no thermal expansion, times Skodje and Truhlar's tunnelling factor for a parabolic barrier. A prefactor is one saddle's rate divided by exp(−barrier/kT), so it includes the zero-point energy, which the barrier leaves out. Every method's rate has r²SCAN's prefactor, in which any other mode within 15 cm⁻¹ of zero counts as 15. The modes are the whole cell's, at the lower cutoff. Structures and charges are r²SCAN's. A way that was still unjoined after a few rounds of NEBs was dropped, unless those put it under every joined hop, in which case more were run. In, Ga and Zn count as bonded to O, F or N within 2.65, 2.35 and 2.5 Å, and to Cl within 0.35 more. Two anions are bonded within 2.1 Å, or 2.3 with Cl. A metal's count of O leaves out an added O₂. Its bond to O is broken or made if it passes that length by 0.15 Å on both sides.", "film's_making": "The film is modelled by 8 cubic, periodic and stoichiometric cells of 180 atoms, with no surface and no hydrogen of their own. A learned potential cooled each from a melt, at 10 K/ps from 1,900 to 700 K, at no pressure. r²SCAN relaxed the cells to zero pressure, though a cube keeps a shear stress of about 1 GPa, and aged them: it put a vacancy (neutral, and +2) or a proton at each O, or a hydride beside each metal atom, relaxed, undid that and relaxed again, and kept any form that was over 0.04 eV lower with no O–O or metal–metal bond. A wider search can still find lower ones. A sputtered or ALD film isn't made so, and its structure may differ.", "known_errors": "At 14 sites of seven such defects in two compositions, r²SCAN's search was repeated with about twice the starts and paths. Two, of F and Cl in an O's place, found lower starts and hadn't ended. Of the others' 14 lowest barriers, eight stayed within 0.05 eV, and six fell, by 3 to 23%, so a lower hop is often missed. Converged again in cells four times as large, in r²SCAN at the lower cutoff, 13 barriers moved by 0.06 eV (root mean square; 4% of their mean), and one of them by about 20%. Another, which moves 26 atoms, didn't converge there. At the same structures, 94 r²SCAN barriers, none of them O₂'s, differed in VASP by 0.05 eV (root mean square; 4% of their mean), and the oxide ion's by 9%. Against the RPA at the same structures, 131 barriers of F, Cl, N₂ and the oxide ion differed by 8% in r²SCAN, 4% in HSE06, 5% in DD-PBE0 and 14% in HISS (root mean squares, over their mean of 1.3 eV). These defects' prefactors weren't tested, and nor was the harmonic approximation.", "lab_check": "We know of no measured barrier or rate that is surely this defect's, so these values are unchecked.", "cell": {"atoms": "In48 Ga24 O108", "side_Å": 13.28, "film's_density_g/cm³": 6.44}, "site": "cell 6, site 78 (In4), an O that was chosen at random, apart from its cell's others", "charges": [{"charge": "+1", "start": {"it_is": "a chloride ion", "its_anions": [{"atom": "Cl", "its_metals_(and_how_many_O_each_has)": "In at 2.47 Å (5 O), In at 2.61 Å (4 O), In at 2.61 Å (5 O)", "Bader_charge_e": -0.63}]}, "search": "36 relaxations at neighbouring places, 22 NEBs and 26 saddles, some of which may be the same", "hops": [{"hop": "Cl moves to another place", "its_move_Å": 3.01, "its_metals": {"kept": "In", "lost": "In2", "gained": "In2Ga"}, "from_its_site_at_the_start_and_the_end_Å": [1.0, 3.5], "an_O_ends_within_1_Å_of_where_it_was": false, "saddles_on_the_way": 7, "film's_change": {"furthest_move": "Cl by 3.01 Å", "move_over_0.5_Å": "1 Cl, 15 O, 5 In and 1 Ga", "bonds_broken": "9 In–O and 3 Ga–O", "bonds_made": "11 In–O and 4 Ga–O"}, "saddle": {"its_unstable_mode_moves_most": "O", "its_anions": [{"atom": "Cl", "its_metals_(and_how_many_O_each_has)": "In at 2.47 Å (4 O), In at 2.56 Å (5 O), Ga at 2.61 Å (4 O), In at 2.81 Å (5 O)", "Bader_charge_e": -0.64}], "moving_O's_metals": "In at 1.96 Å (5 O), In at 2.02 Å (5 O)", "atoms_within_3.5_Å_of_the_moving_O_xyz": "O 0.00 0.00 0.00; In -1.76 0.88 0.05; In 1.94 0.51 -0.26; Cl -1.51 -2.03 -0.74; O 2.10 -1.28 -1.37; O 2.29 -0.48 1.62; In 0.86 -2.76 -0.68; O -1.09 2.39 1.60; In -1.64 -1.91 1.81; O 1.83 2.58 0.32; O -0.22 2.10 -2.44; O -0.35 -0.49 3.19; O -2.82 -0.08 1.73; Ga 1.41 0.07 3.12; O 0.00 -3.18 1.37; In -0.24 0.38 -3.44", "imaginary_wavenumber_cm⁻¹": 117}, "end": {"it_is": "a chloride ion", "its_anions": [{"atom": "Cl", "its_metals_(and_how_many_O_each_has)": "Ga at 2.22 Å (3 O), In at 2.75 Å (5 O), In at 2.77 Å (5 O), In at 2.93 Å (5 O)", "Bader_charge_e": -0.65}]}, "end_over_the_start_eV": {"r²SCAN": 0.29, "HSE06": 0.38, "DD-PBE0": 0.38, "HISS": 0.51, "HSE06, relaxed": 0.42}, "barrier_eV": {"r²SCAN": 1.99, "HSE06": 1.88, "DD-PBE0": 1.88, "HISS": 1.9, "HSE06, relaxed": 1.92}, "barrier's_range_across_methods": {"eV": 0.11, "percent_of_their_mean": 5}, "zero-point_change_eV": 0.02, "rates": {"100 °C": {"prefactor_THz": 5.9, "log10_of_the_rate_per_second": {"r²SCAN": -14.0, "HSE06": -12.6, "DD-PBE0": -12.7, "HISS": -12.8, "HSE06, relaxed": -13.2}, "range_in_decades": 1.4}, "250 °C": {"prefactor_THz": 7.0, "log10_of_the_rate_per_second": {"r²SCAN": -6.3, "HSE06": -5.3, "DD-PBE0": -5.3, "HISS": -5.4, "HSE06, relaxed": -5.7}, "range_in_decades": 1.0}, "400 °C": {"prefactor_THz": 7.6, "log10_of_the_rate_per_second": {"r²SCAN": -2.0, "HSE06": -1.2, "DD-PBE0": -1.2, "HISS": -1.3, "HSE06, relaxed": -1.5}, "range_in_decades": 0.8}}, "notes": ["Much of the cell rearranges on the way, so its barrier and prefactor may depend strongly on the cell's size."]}], "barriers_of_the_other_hops_that_were_found,_in_r²SCAN_at_the_lower_cutoff_eV": [2.1, 2.49, 2.58, 3.12, 3.12, 3.29], "notes": ["While its hops were searched, it settled 0.15 eV under the first search's lowest form, in r²SCAN, and they start from there.", "r²SCAN's search also met a minimum 0.58 eV under the start, with the defect 2.6 Å away and 7 of the atoms moved by over 0.5 Å."]}], "note_on_the_runs": "A run of rough relaxations has up to four, with the time of all and the steps of the longest.", "run_times": ["rough r²SCAN relaxations of a search, in our DFT code, 10 runs (180 atoms): 479 to 2,513 s each on 4 vCPUs (AMD EPYC, AMD EPYC 9755, Intel Xeon).", "rough r²SCAN bands, with their saddles and descents, in our DFT code, 22 runs (180 atoms): 399 to 11,073 s each on 4 vCPUs (AMD EPYC, AMD EPYC 9755, Intel Xeon).", "r²SCAN saddle search and single point, in our DFT code (180 atoms): 451 s on 8 vCPUs (AMD EPYC 9755).", "single points in HSE06, DD-PBE0, HISS, with the search for lower states, in our DFT code, 2 runs (180 atoms): 41 s each on one H100.", "HSE06 saddle search and single point, in our DFT code (180 atoms): 33 s on one H100.", "r²SCAN relaxation and single point, in our DFT code (180 atoms): 191 s on 8 vCPUs (AMD EPYC).", "HSE06 relaxation and single point, in our DFT code (180 atoms): 28 s on one H100.", "the whole cell's rough r²SCAN force constants, by finite differences, in our DFT code, 4 runs (180 atoms): 207 to 231 s each on one H100.", "single points in r²SCAN, HSE06, DD-PBE0, HISS, with the search for lower states, in our DFT code, 3 runs (180 atoms): 48 to 67 s each on one H100."]}